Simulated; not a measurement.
{"series": "Pairs of Mg on a site of In with a defect on a site of In in bixbyite In2O3, at the charge +1", "what_changes": "the partner", "about": "These values are gathered from the members' own records, and the series may have further members that aren't given here. A pair of members is compared in the methods that have both. The methods disagree on it if two put it in opposite orders, each by more than any stated margin, and it's otherwise too close to tell if one is within that margin. Signs are counted likewise. A percentage is null where the mean size is within the margin. Agreement between methods doesn't show that they're right.", "quantities": [{"quantity": "the relaxation volume with the Fermi level tied to the conduction band's edge, in Å³", "methods_and_checks": ["Plane-wave PAW DFT, from supercells' stresses, with each method on its own lattice. Against measurements, and as a share of their mean size, HSE06 missed the volumes of 12 dopants in Si, Ge, GaAs and diamond by 20% on average, the pressure shifts of 16 levels in Si, Ge, GaAs and InP by 19%, and the traceless dipoles of 6 defects in Si and diamond by 26%, with every clear sign right. Most of those levels' shifts are largely the band's own. No other host was checked, and so no oxide or nitride."], "members": [{"member": "Hf on a site of In", "HSE06": 1.5, "DD-r²SCAN": 1.8, "HSEsol": 1.2}, {"member": "Mo on a site of In", "HSE06": -1.9, "DD-r²SCAN": -1.9, "r²SCAN": -2.5}, {"member": "Sn on a site of In", "HSE06": 0.1, "DD-r²SCAN": 0.3, "r²SCAN": -1.2}, {"member": "Zr on a site of In", "HSE06": 2.0, "DD-r²SCAN": 2.5, "HSEsol": 1.7}], "agreement": {"margin": 0.7, "all methods": {"on_each_member's_sign": {"agree": 3, "disagree": 0, "too_close_to_tell": 1}, "on_each_pair's_order": {"agree": 5, "disagree": 0, "too_close_to_tell": 1}}, "DD-r²SCAN against HSE06": {"on_each_member's_sign": {"agree": 3, "disagree": 0, "too_close_to_tell": 1}, "on_each_pair's_order": {"agree": 5, "disagree": 0, "too_close_to_tell": 1}, "mean_difference": 0.25, "mean_absolute_difference_as_percent_of_the_mean_size": 18.2, "mean_absolute_difference_in_changes_between_members_as_percent_of_their_mean_size": 12.2}, "HSEsol against HSE06": {"on_each_member's_sign": {"agree": 2, "disagree": 0}, "on_each_pair's_order": {"agree": 0, "disagree": 0, "too_close_to_tell": 1}, "mean_difference": -0.3, "mean_absolute_difference_as_percent_of_the_mean_size": 17.1, "mean_absolute_difference_in_changes_between_members_as_percent_of_their_mean_size": null}, "r²SCAN against HSE06": {"on_each_member's_sign": {"agree": 1, "disagree": 0, "too_close_to_tell": 1}, "on_each_pair's_order": {"agree": 1, "disagree": 0}, "mean_difference": -0.95, "mean_absolute_difference_as_percent_of_the_mean_size": 95.0, "mean_absolute_difference_in_changes_between_members_as_percent_of_their_mean_size": 35.0}}}]}